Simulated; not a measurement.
{"material": "amorphous Si₈₀Al₂₀ oxynitride with 32% N", "family": "silicate, aluminate and oxynitride glasses", "design": {"Al": 20, "Mg": 0, "Sr": 0, "La": 0, "Y": 0, "Sc": 0, "Ta": 0, "Ti": 0, "nitrogen": 32}, "nominal_atomic_percent": {"Si": 30.33, "Al": 7.58, "O": 42.22, "N": 19.87}, "method": "One small cell of this glass, which a learned potential quenched from the melt. r²SCAN in the DFT code relaxed the atoms without spin, in a cell whose volume the potential had set, and HSE06 was run on the result. A gap lies between a cell's highest filled and lowest empty levels at Γ, so tail and defect states count. The formation energy is from the elements' crystals and O₂ and N₂ molecules, with no correction. The quench is many orders of magnitude faster than any real melt's, and the glass has no hydrogen or pores, so a deposited film may be denser or lighter. This composition may crystallise, unmix or lose nitrogen when it is really melted.", "check_against_measurements": "None of these values has been checked against measurements.", "atoms_in_the_cell": {"Al": 6, "N": 16, "O": 33, "Si": 24}, "shows_crystalline_order": false, "formation_energy_ev_per_atom": -2.195, "r2scan_gap_ev": 3.937, "hse06_gap_ev": 4.925, "relaxation": {"converged": true, "steps": 9, "energy_change_ev": -0.137, "largest_force_left_ev_per_angstrom": 0.024}, "structure_from_the_learned_potential": {"cubic_cell_side_angstrom": 10.02, "positions_angstrom": {"Al": [[0.504, 2.541, 1.33], [6.21, 5.743, 5.25], [6.166, 1.095, 8.16], [2.329, 3.472, 6.245], [1.349, 4.522, 3.479], [1.091, 9.961, 1.515]], "N": [[0.407, 9.768, 7.314], [5.739, 4.741, 8.843], [3.249, 6.799, 3.753], [8.603, 9.396, 5.208], [1.051, 0.747, 4.719], [1.67, 3.62, 0.329], [1.85, 4.836, 5.175], [3.008, 4.159, 8.094], [6.617, 9.582, 7.244], [9.899, 3.281, 2.967], [8.742, 7.864, 8.341], [7.33, 2.627, 1.422], [6.364, 9.33, 4.303], [7.19, 7.122, 5.958], [4.422, 2.959, 0.557], [1.055, 2.576, 7.27]], "O": [[2.882, 6.646, 6.722], [4.811, 8.514, 2.316], [8.96, 2.207, 5.069], [0.974, 6.131, 8.561], [0.99, 8.093, 4.928], [3.611, 6.522, 9.208], [9.48, 6.786, 0.64], [1.638, 8.6, 2.376], [0.543, 9.378, 10.004], [2.259, 1.38, 8.999], [5.974, 6.423, 3.638], [4.892, 2.25, 7.93], [7.253, 4.184, 6.435], [0.649, 6.211, 2.973], [3.213, 2.406, 5.192], [8.282, 5.17, 2.109], [2.816, 0.303, 6.61], [6.133, 7.324, 8.724], [5.232, 1.123, 2.463], [3.686, 10.001, 4.157], [2.749, 3.879, 2.664], [5.11, 6.284, 1.181], [8.49, 5.173, 8.655], [6.65, 1.678, 5.797], [2.074, 1.507, 1.667], [8.433, 7.54, 3.182], [4.631, 5.156, 5.584], [8.372, 0.389, 9.209], [7.218, 3.722, 3.959], [9.468, 2.453, 0.017], [7.441, 2.649, 8.492], [6.242, 1.063, 9.963], [9.77, 0.854, 2.389]], "Si": [[7.252, 4.268, 8.154], [5.052, 9.761, 3.317], [5.717, 1.994, 1.206], [5.193, 6.273, 9.55], [7.555, 2.942, 5.352], [9.95, 1.683, 3.838], [3.194, 5.868, 5.285], [4.52, 3.501, 8.853], [4.755, 6.924, 2.689], [2.55, 5.922, 8.145], [1.768, 3.005, 8.788], [9.449, 6.466, 9.039], [1.693, 7.541, 3.544], [2.754, 0.888, 5.081], [2.896, 3.007, 1.333], [7.997, 1.84, 9.922], [7.618, 8.094, 4.517], [1.62, 0.93, 7.548], [7.057, 0.072, 5.685], [0.238, 9.43, 5.598], [9.177, 6.492, 2.183], [8.125, 3.647, 2.557], [7.15, 7.945, 7.555], [9.539, 9.357, 8.755]]}}, "structure_relaxed_by_dft": {"cubic_cell_side_angstrom": 10.02, "positions_angstrom": {"Al": [[0.486, 2.562, 1.328], [6.205, 5.763, 5.19], [6.178, 1.056, 8.185], [2.309, 3.461, 6.228], [1.362, 4.518, 3.491], [1.058, 9.961, 1.533]], "N": [[0.395, 9.777, 7.328], [5.74, 4.728, 8.851], [3.273, 6.804, 3.744], [8.608, 9.364, 5.226], [1.053, 0.736, 4.745], [1.625, 3.659, 0.316], [1.861, 4.854, 5.179], [3.018, 4.135, 8.088], [6.623, 9.567, 7.226], [9.899, 3.271, 2.988], [8.744, 7.862, 8.338], [7.308, 2.651, 1.463], [6.376, 9.348, 4.277], [7.194, 7.119, 5.919], [4.393, 2.945, 0.54], [1.066, 2.58, 7.263]], "O": [[2.95, 6.627, 6.727], [4.803, 8.551, 2.288], [8.921, 2.157, 5.046], [0.989, 6.123, 8.525], [1.003, 8.083, 4.938], [3.614, 6.501, 9.217], [9.521, 6.762, 0.626], [1.652, 8.607, 2.382], [0.507, 9.382, 10.016], [2.235, 1.379, 9.016], [5.993, 6.512, 3.61], [4.913, 2.219, 7.939], [7.285, 4.147, 6.478], [0.672, 6.214, 2.969], [3.187, 2.418, 5.143], [8.296, 5.178, 2.12], [2.824, 0.336, 6.631], [6.133, 7.303, 8.683], [5.199, 1.147, 2.482], [3.697, 9.977, 4.193], [2.751, 3.888, 2.651], [5.122, 6.301, 1.168], [8.485, 5.181, 8.665], [6.625, 1.673, 5.774], [2.014, 1.539, 1.682], [8.465, 7.568, 3.145], [4.655, 5.143, 5.527], [8.327, 0.379, 9.197], [7.232, 3.788, 4.009], [9.45, 2.397, 0.04], [7.452, 2.64, 8.53], [6.256, 1.071, 10.008], [9.73, 0.822, 2.423]], "Si": [[7.257, 4.248, 8.184], [5.039, 9.771, 3.324], [5.695, 2.019, 1.228], [5.196, 6.273, 9.535], [7.549, 2.934, 5.373], [9.945, 1.648, 3.845], [3.214, 5.862, 5.269], [4.516, 3.482, 8.835], [4.755, 6.966, 2.662], [2.574, 5.904, 8.133], [1.752, 3.0, 8.787], [9.473, 6.465, 9.022], [1.715, 7.555, 3.552], [2.76, 0.891, 5.099], [2.864, 3.031, 1.307], [7.97, 1.816, 9.966], [7.62, 8.1, 4.473], [1.612, 0.943, 7.551], [7.068, 0.074, 5.671], [0.246, 9.417, 5.617], [9.212, 6.497, 2.179], [8.14, 3.662, 2.594], [7.163, 7.931, 7.527], [9.521, 9.368, 8.756]]}}, "run_times": ["a learned potential's quench at 7 K/ps in LAMMPS, 4 melts to a run, 4 runs (398 to 401 atoms): 4,118 to 4,411 s each on 4 vCPUs (AMD EPYC).", "a learned potential's quench of 6 small cells in LAMMPS (79 atoms): 279 s on 4 vCPUs (AMD EPYC).", "r²SCAN relaxation, 6 runs (79 to 82 atoms): 23 to 38 s each on 16 vCPUs (Intel Xeon).", "r²SCAN single point, 6 runs (79 to 82 atoms): 7 to 19 s each on 16 vCPUs (Intel Xeon).", "HSE06 single point, 6 runs (79 to 82 atoms): 22 to 37 s each on 16 vCPUs (Intel Xeon)."]}